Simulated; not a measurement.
{"title": "Ordered monolayers of R–NH₂ (R = octadecyl) on bare rutile TiO₂(110)", "method": "Plane-wave PAW DFT in VASP 6.6.1, at 0 K with no vibrations. rev-vdW-DF2 relaxed the structures, and r²SCAN+rVV10, optB88-vdW and BEEF-vdW are single points on those. The three vdW-DFs use VASP's recommended PAW datasets at 500 eV, and r²SCAN+rVV10 harder ones at 600 eV. The single points have real-space projectors, a dipole correction and on a metal a finer mesh of k-points than the relaxations. Smearing is Gaussian, of 0.15 eV on a metal and otherwise 0.03, and energies are extrapolated to none. At each density, rigid molecules with extended chains were packed from random starts, the learned potential PET-MAD-S with D3 relaxed and varied the best of those, and DFT relaxed the lowest few. The free molecule is the lowest of up to four conformers, with its chain extended. A second search on the potential began from the lowest arrangements of the heads and their protons that it had found with ethyl tails.", "known_errors": "This kind of calculation missed our marks against measured monolayers, each of which was compared at its measured density, or else at the one with the lowest energy per molecule. For 33 layers the change of work function was off by 0.5 to 0.6 eV (69 to 87%, by the functional), mostly too negative, which is about as poor as guessing one value. Only 8 of those were measured from a clean face, and there rev-vdW-DF2 was off by 0.4 eV (56%). The tilts of 22 were off by 23° (109%), mostly too large. The thicknesses of 13 were off by 18%, and the densities of 18 by 19%, both mostly too small. The energies are unchecked. A second, harder search of 55 random layers found a packing over 0.1 eV lower for 3 of them, by up to 0.3 eV (16%). It moved their changes of work function, which depend strongly on the packing, by about 0.14 eV (12%) on average, and by up to 1.6 eV. Finer k-points moved 16 layers' energies by at most 0.02 eV (0.3% on average). The layer is a perfect crystal with at most three molecules in its cell, on a flat face. So small a cell can space the heads unevenly, which overstates a layer's crowding. A real layer has disordered chains, domains and pinholes, and may rebuild the face, as thiolates do on Cu, Ag and Au by binding adatoms. The search started from the stated form of the head, with acidic protons free to move, so another form may be lower. No barrier to forming the layer, or to its falling apart, was calculated. The energies leave out the entropy that a gas loses on binding, and any solvent, so they don't by themselves say which density forms. ", "face": {"name": "bare rutile TiO₂(110)", "made": "The slab was cut from the bulk crystal, with 3 trilayers, of which the lowest is held. Its back has split water, which stands in for the crystal below. It keeps the lattice constants of r²SCAN+rVV10, and was relaxed again in each layer's own cell.", "caveat": "Binding on this face swings with the number of layers. On the bare slab, split water is bound about 0.1 eV (8%) more strongly than the mean for six and seven layers, and NH₃ within 2% of it. The slab's highest filled level lies in its lower half, about 0.3 eV inside the upper half's gap."}, "molecule": {"formula": "C₁₈H₃₉N", "smiles": "NCCCCCCCCCCCCCCCCCC", "R": "octadecyl"}, "equation": "R–NH₂ → RNH₂*", "notation": "* marks what is on the face, and a negative energy is downhill from the clean face and the gas. A tilt is from the face's normal, and the thickness runs from the clean face's highest atom to each molecule's highest, both other than H, and is averaged over the cell's molecules. The change of work function is that of the vacuum level over the face, against that under the slab. It leaves out band bending.", "layers": [{"molecules_per_nm²": 5.23, "area_per_molecule_Å²": 19.1, "molecules_in_the_cell": 2, "k_points": "3×3", "energy_of_the_equation_per_molecule_eV": {"rev-vdW-DF2": -2.42, "r²SCAN+rVV10": -2.51, "optB88-vdW": -3.13, "BEEF-vdW": -1.8}, "energy_per_area_in_rev-vdW-DF2_eV_per_nm²": -12.7, "change_of_work_function_eV": {"rev-vdW-DF2": -1.66, "r²SCAN+rVV10": -1.67, "optB88-vdW": -1.66, "BEEF-vdW": -1.62}, "tilt_of_each_tail_degrees": [26, 26], "thickness_Å": 22.0, "gauche_bonds_within_the_cell's_tails": 0, "each_molecule's_bonds_to_the_face_Å": ["none", "N–Ti 2.26"], "packings_relaxed_with_the_potential": 236, "DFT's_other_packings_above_it_eV_per_molecule": [0.01, 0.1], "notes_on_the_results": {"doubts": ["Not every molecule has a bond to the face, going by distances."]}}, {"molecules_per_nm²": 3.49, "area_per_molecule_Å²": 28.7, "molecules_in_the_cell": 2, "k_points": "2×3", "energy_of_the_equation_per_molecule_eV": {"rev-vdW-DF2": -2.63, "r²SCAN+rVV10": -2.81, "optB88-vdW": -3.35, "BEEF-vdW": -1.83}, "energy_per_area_in_rev-vdW-DF2_eV_per_nm²": -9.2, "change_of_work_function_eV": {"rev-vdW-DF2": -2.14, "r²SCAN+rVV10": -2.17, "optB88-vdW": -2.14, "BEEF-vdW": -2.12}, "tilt_of_each_tail_degrees": [54, 54], "thickness_Å": 14.5, "gauche_bonds_within_the_cell's_tails": 0, "each_molecule's_bonds_to_the_face_Å": ["N–Ti 2.30", "N–Ti 2.32"], "packings_relaxed_with_the_potential": 236, "DFT's_other_packings_above_it_eV_per_molecule": [0.01, 0.05]}, {"molecules_per_nm²": 2.61, "area_per_molecule_Å²": 38.3, "molecules_in_the_cell": 1, "k_points": "3×3", "energy_of_the_equation_per_molecule_eV": {"rev-vdW-DF2": -2.81, "r²SCAN+rVV10": -2.97, "optB88-vdW": -3.51, "BEEF-vdW": -2.16}, "energy_per_area_in_rev-vdW-DF2_eV_per_nm²": -7.3, "change_of_work_function_eV": {"rev-vdW-DF2": -1.84, "r²SCAN+rVV10": -1.88, "optB88-vdW": -1.85, "BEEF-vdW": -1.82}, "tilt_of_each_tail_degrees": [63], "thickness_Å": 11.3, "gauche_bonds_within_the_cell's_tails": 0, "each_molecule's_bonds_to_the_face_Å": ["N–Ti 2.30"], "packings_relaxed_with_the_potential": 239, "DFT's_other_packings_above_it_eV_per_molecule": [0.0, 0.08]}], "between_the_densities": {"molecules_per_nm²_with_the_lowest_energy_per_molecule": {"rev-vdW-DF2": 2.61, "r²SCAN+rVV10": 2.61, "optB88-vdW": 2.61, "BEEF-vdW": 2.61}, "one_density_is_within_0.05_eV_of_the_lowest_in_every_method": true, "energy_of_each_added_molecule_eV": {"from 2.61 to 3.49 per nm²": {"rev-vdW-DF2": -2.1, "r²SCAN+rVV10": -2.3, "optB88-vdW": -2.9, "BEEF-vdW": -0.8}, "from 3.49 to 5.23 per nm²": {"rev-vdW-DF2": -2.0, "r²SCAN+rVV10": -1.9, "optB88-vdW": -2.7, "BEEF-vdW": -1.7}}, "note": "An added molecule's energy is a small difference between two layers, which magnifies their errors several times."}, "structure_of_one_layer": {"molecules_per_nm²": 3.49, "cell_Å": [[-8.591, 1.743, 0.0], [1.449, -6.973, 0.0], [0.0, 0.0, 54.0]], "atoms_Å": ["O -8.49 1.58 1.39 held", "H -6.45 -4.73 1.00 held", "O -4.30 0.87 2.00 held", "H -3.32 -5.46 1.43 held", "Ti -4.76 -3.49 3.27 held", "Ti -1.66 -5.23 3.27 held", "O -1.94 0.15 3.27 held", "O -2.82 -3.64 3.27 held", "O -4.30 0.87 4.54 held", "O -8.56 1.71 5.30", "Ti -4.27 0.84 6.68", "Ti -3.54 -2.64 6.62", "O -2.39 -4.22 6.61", "O -0.88 -6.28 6.53", "O -8.60 1.77 7.81", "O -4.23 0.80 8.57", "Ti -8.57 1.71 9.58", "Ti -1.60 -5.27 10.01", "O -1.87 0.10 10.02", "O -2.80 -3.66 9.94", "O -4.30 0.89 11.13", "O -4.66 -3.65 1.39 held", "H -4.07 -2.98 1.00 held", "O -0.47 -4.36 2.00 held", "H -0.94 -3.72 1.43 held", "Ti -2.38 -1.74 3.27 held", "Ti 0.72 -3.49 3.27 held", "O -6.70 -3.33 3.27 held", "O -0.44 -1.90 3.27 held", "O -0.47 -4.36 4.54 held", "O -4.70 -3.50 5.32", "Ti -0.43 -4.39 6.67", "Ti -1.18 -0.92 6.46", "O -0.01 -2.47 6.60", "O -7.09 -2.80 6.53", "O -4.76 -3.50 7.90", "O -0.41 -4.42 8.56", "Ti -4.74 -3.54 9.81", "Ti -7.81 -1.78 9.99", "O -6.66 -3.43 10.04", "O -0.38 -1.89 9.87", "O -0.45 -4.34 11.14", "O -2.28 -1.90 1.39 held", "H -1.69 -1.24 1.00 held", "O -6.68 -0.87 2.00 held", "H -7.15 -0.23 1.43 held", "Ti 0.00 0.00 3.27 held", "Ti -5.49 0.00 3.27 held", "O -4.32 -1.59 3.27 held", "O -5.20 -5.38 3.27 held", "O -6.68 -0.87 4.54 held", "O -2.37 -1.79 5.33", "Ti -6.65 -0.90 6.67", "Ti -5.89 -4.36 6.46", "O -6.22 1.01 6.60", "O -4.71 -1.05 6.55", "O -2.36 -1.73 7.91", "O -6.60 -0.96 8.56", "Ti -2.34 -1.78 9.82", "Ti -5.45 -0.04 10.00", "O -4.26 -1.67 10.08", "O -5.22 -5.44 9.86", "O -6.66 -0.88 11.13", "N -4.76 -4.02 12.06", "C -4.87 -2.94 13.06", "C -6.25 -2.80 13.69", "C -6.29 -1.48 14.47", "C -7.59 -1.20 15.21", "C -7.56 0.15 15.92", "C -8.83 0.48 16.70", "C -8.76 1.83 17.43", "C -10.04 2.16 18.19", "C -9.98 3.50 18.93", "C -11.27 3.83 19.68", "C -11.22 5.17 20.42", "C -12.51 5.50 21.17", "C -12.45 6.84 21.91", "C -13.73 7.17 22.68", "C -13.68 8.51 23.40", "C -14.95 8.85 24.17", "C -14.90 10.21 24.87", "C -16.18 10.55 25.64", "H -3.90 -4.58 12.14", "H -5.52 -4.69 12.18", "H -4.64 -1.98 12.56", "H -4.12 -3.09 13.87", "H -7.02 -2.79 12.90", "H -6.46 -3.66 14.35", "H -6.11 -0.66 13.75", "H -5.46 -1.46 15.20", "H -7.79 -2.00 15.95", "H -8.44 -1.23 14.50", "H -7.36 0.95 15.18", "H -6.69 0.17 16.61", "H -9.02 -0.32 17.44", "H -9.69 0.48 16.02", "H -8.54 2.63 16.70", "H -7.90 1.82 18.13", "H -10.89 2.17 17.49", "H -10.26 1.35 18.92", "H -9.13 3.49 19.64", "H -9.76 4.31 18.21", "H -12.12 3.84 18.97", "H -11.49 3.02 20.41", "H -10.37 5.16 21.13", "H -10.99 5.98 19.70", "H -12.72 4.69 21.90", "H -13.36 5.50 20.46", "H -12.25 7.65 21.18", "H -11.59 6.84 22.60", "H -13.94 6.36 23.41", "H -14.59 7.16 21.98", "H -12.82 8.52 24.09", "H -13.48 9.31 22.66", "H -15.14 8.06 24.93", "H -15.82 8.82 23.48", "H -14.04 10.23 25.56", "H -14.70 10.99 24.12", "H -16.37 9.82 26.44", "H -17.05 10.55 24.97", "H -16.11 11.55 26.10", "N -1.90 -1.93 12.10", "C -1.53 -0.75 12.93", "C -2.76 -0.26 13.70", "C -2.61 1.09 14.41", "C -3.90 1.45 15.16", "C -3.86 2.78 15.91", "C -5.16 3.08 16.67", "C -5.14 4.42 17.41", "C -6.43 4.74 18.16", "C -6.39 6.08 18.89", "C -7.68 6.41 19.64", "C -7.63 7.75 20.38", "C -8.92 8.08 21.14", "C -8.87 9.42 21.87", "C -10.14 9.75 22.65", "C -10.08 11.09 23.38", "C -11.35 11.42 24.16", "C -11.29 12.78 24.87", "C -12.56 13.12 25.65", "H -1.14 -2.62 12.03", "H -2.67 -2.43 12.57", "H -1.17 0.06 12.27", "H -0.71 -1.01 13.62", "H -3.59 -0.17 12.99", "H -3.04 -1.03 14.45", "H -2.37 1.86 13.66", "H -1.76 1.07 15.12", "H -4.14 0.64 15.87", "H -4.74 1.46 14.43", "H -3.65 3.60 15.19", "H -3.01 2.78 16.62", "H -5.35 2.27 17.39", "H -6.01 3.06 15.97", "H -4.93 5.24 16.68", "H -4.29 4.44 18.11", "H -7.28 4.73 17.45", "H -6.64 3.93 18.89", "H -5.54 6.09 19.60", "H -6.18 6.89 18.16", "H -8.53 6.41 18.94", "H -7.90 5.60 20.37", "H -6.78 7.75 21.09", "H -7.42 8.56 19.65", "H -9.13 7.27 21.86", "H -9.77 8.08 20.43", "H -8.67 10.23 21.14", "H -8.00 9.43 22.56", "H -10.34 8.94 23.39", "H -11.01 9.74 21.96", "H -9.21 11.10 24.06", "H -9.89 11.90 22.64", "H -11.54 10.63 24.91", "H -12.22 11.41 23.48", "H -10.42 12.79 25.55", "H -11.09 13.57 24.12", "H -12.75 12.38 26.44", "H -13.44 13.14 24.99", "H -12.48 14.11 26.13"]}, "run_times": ["rev-vdW-DF2 relaxation of a molecule in VASP, with the learned potential PET-MAD-S choosing the steps, 2 runs (58 atoms): 467 to 495 s each on 32 vCPUs (AMD EPYC).", "single points of a molecule in VASP, in rev-vdW-DF2, optB88-vdW, BEEF-vdW (58 atoms): 461 s on 32 vCPUs (AMD EPYC).", "single points of a molecule in VASP, in r²SCAN+rVV10 (58 atoms): 605 s on 32 vCPUs (AMD EPYC).", "search over packings with the learned potential PET-MAD-S and D3, 12 runs (62 to 179 atoms): 299 to 1,699 s each on 32 vCPUs (AMD EPYC, Intel Xeon).", "rev-vdW-DF2 relaxation in VASP, with the learned potential PET-MAD-S choosing the steps, 12 runs (63 to 179 atoms): 548 to 1,525 s each on 32 vCPUs (AMD EPYC, Intel Xeon).", "rev-vdW-DF2 relaxation in VASP, with the learned potential PET-MAD-S choosing the steps, 4 runs (42 atoms): 668 to 1,154 s each on 16 vCPUs (AMD EPYC).", "single points in VASP, in rev-vdW-DF2, optB88-vdW, BEEF-vdW, 4 runs (63 to 179 atoms): 651 to 1,234 s each on 32 vCPUs (AMD EPYC, Intel Xeon).", "single points in VASP, in r²SCAN+rVV10, 6 runs (42 to 179 atoms): 932 to 2,286 s each on 32 vCPUs (AMD EPYC, Intel Xeon).", "single points in VASP, in rev-vdW-DF2, with spin, 3 runs (100 to 179 atoms): 463 to 1,131 s each on 32 vCPUs (AMD EPYC).", "single points in VASP, in rev-vdW-DF2, optB88-vdW, BEEF-vdW, 2 runs (42 atoms): 772 to 957 s each on 16 vCPUs (AMD EPYC).", "search over packings with the learned potential PET-MAD-S and D3, 6 runs (52 to 100 atoms): 216 to 593 s each on 16 vCPUs (AMD EPYC, Intel Xeon)."]}